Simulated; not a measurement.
{"subject": "Segregation of Ta to the Σ5 (310)[001] symmetric tilt boundary of Ir (fcc)", "series": ["Guests at the Σ5 (310)[001] symmetric tilt boundary of Ir (fcc), in which the guest changes", "Ta at the grain boundaries of Ir (fcc), in which the boundary changes", "Ta at the Σ5 (310)[001] symmetric tilt boundary of fcc metals, in which the host changes"], "method": "Plane-wave PAW r²SCAN, at a cutoff of 570 eV, with no spin–orbit coupling, zero-point energy or entropy. The periodic cell has 176 sites and one guest for every 0.94 nm² of the boundary, 9.8 Å from its images. Its size is fixed, and its second boundary, whose atoms are held, is 13.8 Å away. The learned potential PET-MAD proposed forms at the boundary from 21 starts. r²SCAN relaxed 6 of those forms, mostly the likeliest to be lowest. The perfect crystal, in a cell of 108 sites, was searched likewise. The starts had the guest both on sites and in holes, and an atom that it replaces goes to the perfect crystal. A guest beside a vacancy wasn't tried, and a large one may lie lower there. Relaxations ran to 0.015 eV/Å, looser than the program's default, on 4 k-points with a Gaussian smearing of 0.25 eV. Each energy is a single point on 23 k-points, at a smearing of 0.15 eV, with a search for lower electronic states, extrapolated to no smearing. In those the program solves a few k-points and interpolates to the rest, which isn't its default, and the search's trials take a coarser mesh. The other cells' meshes are about as dense. The other methods are such single points on r²SCAN's lowest structures, scaled to their own volume of Ir: PBEsol (330 eV, lengths × 0.9959) and RPBE (330 eV, lengths × 1.011). Neighbours are an element's atoms up to 1.25 times as far as its nearest. A segregation energy is a form's energy less that of the guest's lowest form in the perfect crystal, so a negative one means that the boundary binds it. Whether the guest would dissolve or precipitate isn't tested.", "known_errors": "In our tests on 14 cases in metals, twice the area moved the lowest segregation energy by 0.04 eV on average (6% of the mean size, and at most 0.20 eV), and the change in the work of separation by 0.05 eV on average (5% of the mean size, and at most 0.39 eV). Harder searches on other potentials found a form over 0.05 eV lower, in the bulk or at the boundary, in none of 40 random cases, and on the faces in 1 of 40.", "lab_check": "This sort missed its lab check, of segregation energies in metals. Differences between guests' enthalpies in one metal were off by 0.43 eV, or 139% of their measured size. The median of three of our higher-energy boundaries stood for a polycrystal. Ours is the lowest site's energy at 0 K, while a measurement is made hot, and averages over many sites.", "clean_boundary": {"method": "r²SCAN", "crystal": "fcc", "sigma": 5, "disorientation_deg": 36.87, "energy_J_m2": 1.66, "excess_volume_A": 0.41, "work_of_separation_J_m2": 5.01, "roomiest_hole_radius_A": 2.13, "roomiest_hole_radius_in_the_bulk_A": 1.92, "repeat_in_coincidence_cells": 1, "found_by": "A search of 1,660 trials on interatomic potentials, ranked by the learned PET-MAD, varied the grains' slide, the boundary's number of atoms and its repeat, at the crystal's composition. r²SCAN relaxed the lowest candidates, and this is the lowest of those that ended soundly, or the simplest that ties with it."}, "in_the_perfect_crystal": [{"form": "in place of Ir", "r²SCAN": {"site_without_the_guest": {"neighbours": "12 Ir at a mean 2.72 Å", "Voronoi_volume_A3": 14.2}, "guest_to_neighbours_A": {"Ir": [2.72, 2.72, 2.72, 2.72, 2.72, 2.72, 2.72, 2.72, 2.72, 2.72, 2.72, 2.72]}, "guest_Voronoi_volume_A3": 14.2, "largest_move_of_the_host_A": 0.03, "guest_Bader_charge_e": 1.77}}], "at_the_boundary": [{"form": "in place of Ir, 3.5 Å from the plane (the tightest site)", "such_places_per_nm2": 8.56, "r²SCAN": {"site_without_the_guest": {"neighbours": "12 Ir at a mean 2.71 Å", "Voronoi_volume_A3": 14.1}, "guest_to_neighbours_A": {"Ir": [2.64, 2.65, 2.7, 2.71, 2.71, 2.71, 2.74, 2.74, 2.77, 2.78, 2.78, 2.8]}, "guest_Voronoi_volume_A3": 14.3, "largest_move_of_the_host_A": 0.07, "guest_Bader_charge_e": 1.79, "segregation_energy_eV": -0.35}}, {"form": "in place of Ir, 1.1 Å from the plane (the roomiest site)", "such_places_per_nm2": 8.56, "r²SCAN": {"site_without_the_guest": {"neighbours": "10 Ir at a mean 2.75 Å", "Voronoi_volume_A3": 16.6}, "guest_to_neighbours_A": {"Ir": [2.73, 2.74, 2.77, 2.77, 2.77, 2.83, 2.83, 2.88, 2.89, 2.96, 3.19]}, "guest_Voronoi_volume_A3": 17.2, "largest_move_of_the_host_A": 0.1, "guest_Bader_charge_e": 1.77, "segregation_energy_eV": -0.14}}, {"form": "in place of Ir, 2.3 Å from the plane", "such_places_per_nm2": 8.56, "r²SCAN": {"site_without_the_guest": {"neighbours": "11 Ir at a mean 2.70 Å", "Voronoi_volume_A3": 14.8}, "guest_to_neighbours_A": {"Ir": [2.61, 2.61, 2.71, 2.71, 2.71, 2.71, 2.72, 2.8, 2.82, 2.84, 2.85]}, "guest_Voronoi_volume_A3": 15.1, "largest_move_of_the_host_A": 0.09, "guest_Bader_charge_e": 1.78, "segregation_energy_eV": -0.13}}, {"form": "in place of Ir, 2.9 Å from the plane", "such_places_per_nm2": 8.56, "r²SCAN": {"site_without_the_guest": {"neighbours": "12 Ir at a mean 2.71 Å", "Voronoi_volume_A3": 14.2}, "guest_to_neighbours_A": {"Ir": [2.68, 2.69, 2.69, 2.69, 2.7, 2.7, 2.73, 2.73, 2.74, 2.75, 2.75, 2.77]}, "guest_Voronoi_volume_A3": 14.2, "largest_move_of_the_host_A": 0.07, "guest_Bader_charge_e": 1.76, "segregation_energy_eV": 0.12}}, {"form": "in place of Ir, 1.8 Å from the plane", "such_places_per_nm2": 8.56, "r²SCAN": {"site_without_the_guest": {"neighbours": "10 Ir at a mean 2.67 Å", "Voronoi_volume_A3": 14.9}, "guest_to_neighbours_A": {"Ir": [2.5, 2.63, 2.69, 2.7, 2.72, 2.72, 2.75, 2.76, 2.76, 2.76]}, "guest_Voronoi_volume_A3": 15.4, "largest_move_of_the_host_A": 0.11, "guest_Bader_charge_e": 1.75, "segregation_energy_eV": 0.23}}, {"form": "in place of Ir, 0.6 Å from the plane", "such_places_per_nm2": 8.56, "r²SCAN": {"site_without_the_guest": {"neighbours": "9 Ir at a mean 2.68 Å", "Voronoi_volume_A3": 15.4}, "guest_to_neighbours_A": {"Ir": [2.5, 2.65, 2.65, 2.7, 2.71, 2.76, 2.76, 2.82, 2.82]}, "guest_Voronoi_volume_A3": 15.8, "largest_move_of_the_host_A": 0.09, "guest_Bader_charge_e": 1.71, "segregation_energy_eV": 0.54}}], "lowest_form": {"segregation_energy_eV": {"r²SCAN": -0.35, "PBEsol": -0.33, "RPBE": -0.31}, "agreement": "The methods agree on the sign. In r²SCAN, PBEsol and RPBE the boundary binds the guest. They span 0.04 eV, or 11% of the largest."}, "cohesion": {"method": "The cell is parted at the weakest cut that was found for the clean boundary (others may be as weak) by 13 Å of vacuum, with a dipole correction, and relaxed. The change in the work of separation is the guest's energy on the faces less that in its lowest form at the boundary (Rice and Wang's measure), so a positive one strengthens it and a negative one embrittles it. This is ideal brittle parting, with no plasticity, and it matters only as far as the guest gathers there. r²SCAN relaxed 3 of the potential's forms on the faces. Some places that would also draw an added Ir atom out of the perfect crystal aren't counted for an added guest.", "lab_check": "This sort passed its lab check, of the sign of a guest's effect on cohesion in metals. Most of those measurements are loose, and the size of the change is unchecked.", "with_the_guest_in_its_lowest_form_on_or_just_under_either_face": {"form": "in place of Ir, 2.8 Å beneath the outermost plane of a face", "r²SCAN": {"site_without_the_guest": {"neighbours": "12 Ir at a mean 2.70 Å", "Voronoi_volume_A3": 14.0}, "guest_to_neighbours_A": {"Ir": [2.61, 2.68, 2.68, 2.68, 2.69, 2.69, 2.73, 2.73, 2.77, 2.77, 2.77, 2.78]}, "guest_Voronoi_volume_A3": 14.1, "largest_move_of_the_host_A": 0.06, "guest_Bader_charge_e": 1.8, "change_in_work_function_eV": -0.05, "segregation_energy_eV": -0.32}, "change_in_work_of_separation_eV_per_guest": {"r²SCAN": 0.03, "PBEsol": 0.04, "RPBE": 0.03}, "at_this_coverage": {"r²SCAN": {"J_m2": 0.01, "percent_of_the_clean_work": 0.1}}, "agreement": "In r²SCAN, PBEsol and RPBE the value is within 0.05 eV of zero."}, "with_the_guest_left_where_that_cut_finds_it": "the same form"}, "structure": {"about": "The lowest form at the boundary, relaxed in r²SCAN, in Å, from the guest outwards. The boundary is normal to z.", "cell": [[7.69, 6.079, 0.0], [-7.69, 6.079, 0.0], [0.0, 0.0, 27.56]], "atoms": "Ta 0.00 0.00 0.00; Ir 1.97 0.60 1.66; Ir -1.97 0.61 1.66; Ir 0.00 -1.25 2.40; Ir 0.00 2.47 1.11; Ir 1.92 -1.84 0.53; Ir -1.92 -1.84 0.53; Ir -1.91 1.82 -0.74; Ir 1.91 1.82 -0.74; Ir 0.00 -2.44 -1.31; Ir 1.92 -0.62 -1.91; Ir -1.92 -0.62 -1.91; Ir 0.00 1.19 -2.53; Ir 0.00 -3.63 1.14; Ir -3.84 0.01 -0.10; Ir 3.84 0.01 -0.10; Ir 0.00 3.63 -1.31; Ir 0.00 -1.24 -3.73; Ir -1.92 -0.11 4.05; Ir 1.92 -0.11 4.05; Ir -1.92 2.94 2.86; Ir 1.92 2.95 2.86; Ir 3.82 2.43 1.14; Ir -3.83 2.43 1.14; Ir 3.85 -1.23 2.36; Ir -3.85 -1.23 2.36; Ir 1.94 -3.16 2.86; Ir -1.94 -3.16 2.86; Ir -1.92 4.24 0.53; Ir 1.92 4.24 0.53; Ir -3.82 -2.43 -1.32; Ir 3.82 -2.43 -1.32; Ir -1.92 -4.25 -0.74; Ir 1.93 -4.26 -0.74; Ir -3.84 1.21 -2.53; Ir 3.84 1.21 -2.53; Ir -1.92 -3.04 -3.16; Ir 1.92 -3.04 -3.16; Ir -1.92 3.04 -3.16; Ir 1.92 3.04 -3.16; Ir 1.92 0.60 -4.35; Ir -1.92 0.60 -4.36; Ir 0.00 1.82 4.54; Ir 0.00 4.93 2.39; Ir -3.86 -1.24 -3.75; Ir 0.00 -4.90 -2.54; Ir 3.86 -1.24 -3.75; Ir 0.00 2.43 -5.00; Ir 0.00 -0.60 5.77; Ir 5.76 0.60 1.63; Ir -5.77 0.60 1.63; Ir 0.00 -6.07 -0.09; Ir 5.76 -0.62 -1.92; Ir -5.76 -0.62 -1.92; Ir 0.00 4.83 -3.73; Ir 1.92 -2.45 5.26; Ir -1.92 -2.45 5.26; Ir 0.00 -0.02 -6.15; Ir -1.92 -1.83 -5.58; Ir 0.00 -3.66 -4.98; Ir 1.92 -1.83 -5.58; Ir 0.00 -4.25 4.53; Ir -3.84 1.82 4.54; Ir 3.84 1.82 4.54; Ir 1.92 3.63 5.26; Ir -1.92 3.63 5.26; Ir -3.84 2.41 -4.98; Ir 3.84 2.41 -4.98; Ir -1.92 1.20 6.36; Ir 1.92 1.20 6.36; Ir -3.85 -0.60 5.76; Ir 3.85 -0.60 5.76; Ir -5.76 -0.10 4.04; Ir 5.77 -0.10 4.04; Ir -3.84 -0.02 -6.15; Ir -5.77 0.60 -4.36; Ir 3.84 -0.02 -6.15; Ir 5.77 0.60 -4.36; Ir -1.93 4.25 -5.58; Ir 1.93 4.25 -5.58; Ir 1.92 1.79 -6.80; Ir -1.92 1.79 -6.80; Ir 0.00 -3.03 6.99; Ir 0.00 3.05 6.99; Ir 0.00 -2.44 -7.42; Ir 0.00 5.48 5.76; Ir -1.92 -1.22 7.63; Ir 1.93 -1.22 7.63; Ir 0.00 0.59 8.20; Ir -1.92 -4.29 -6.80; Ir 1.92 -4.29 -6.80; Ir 0.00 3.65 -7.42; Ir -1.92 -0.64 -8.02; Ir 1.93 -0.64 -8.02; Ir -3.85 -3.03 6.99; Ir 3.85 -3.03 6.99; Ir 0.00 1.21 -8.52; Ir 0.00 6.06 -6.15; Ir 5.77 1.20 6.36; Ir -5.77 1.20 6.36; Ir -3.84 -2.43 -7.42; Ir 3.85 -2.43 -7.42; Ir -3.84 0.59 8.20; Ir 3.85 0.59 8.20; Ir -1.92 2.43 8.81; Ir 1.92 2.43 8.81; Ir -3.84 1.21 -8.52; Ir 3.85 1.21 -8.52; Ir 0.00 -1.84 9.42; Ir -5.77 -1.22 7.64; Ir 5.77 -1.22 7.64; Ir 1.92 -3.65 8.81; Ir -1.92 -3.65 8.81; Ir 0.00 -1.13 -9.74; Ir 0.00 -4.87 -8.52; Ir 0.00 -5.48 8.20; Ir -5.76 -0.64 -8.02; Ir 5.77 -0.64 -8.02; Ir -1.92 3.02 -9.25; Ir 1.92 3.02 -9.25; Ir -1.92 -3.06 -9.25; Ir 1.92 -3.06 -9.25; Ir -1.92 0.00 10.05; Ir 1.92 0.00 10.05; Ir 0.00 4.24 9.43; Ir -3.84 -1.84 9.42; Ir 3.85 -1.84 9.42; Ir -3.84 -1.13 -9.74; Ir 3.85 -1.13 -9.74; Ir 0.00 1.80 10.62; Ir 0.00 4.95 -9.74; Ir 0.00 1.91 -10.93; Ir -3.84 1.80 10.62; Ir 3.85 1.80 10.62; Ir 0.00 -4.28 10.62; Ir -1.92 -0.02 -11.42; Ir 1.92 -0.02 -11.42; Ir -5.77 0.00 10.05; Ir 5.77 0.00 10.05; Ir -1.92 -2.44 11.25; Ir 1.92 -2.44 11.25; Ir 0.00 -4.17 -10.93; Ir -3.84 1.91 -10.93; Ir 3.85 1.91 -10.93; Ir 0.00 -0.62 11.87; Ir -1.92 3.64 11.25; Ir 1.92 3.64 11.25; Ir 0.00 -1.83 -12.15; Ir -3.84 -0.62 11.87; Ir 3.85 -0.62 11.87; Ir -1.92 1.21 12.47; Ir 1.93 1.21 12.47; Ir -5.77 -0.02 -11.42; Ir 5.77 -0.02 -11.42; Ir 0.00 4.25 -12.15; Ir -3.84 -1.83 -12.15; Ir 3.85 -1.83 -12.15; Ir -1.92 2.40 -12.65; Ir 1.93 2.40 -12.65; Ir 0.00 5.46 11.87; Ir 0.00 0.61 -13.25; Ir -1.92 -3.68 -12.65; Ir 1.93 -3.68 -12.65; Ir 0.00 3.02 13.04; Ir 0.00 -3.06 13.04; Ir -5.76 1.21 12.47; Ir 5.77 1.21 12.47; Ir -3.84 0.61 -13.25; Ir 3.85 0.61 -13.25; Ir -1.92 -1.25 13.68; Ir 1.92 -1.25 13.68; Ir -3.84 3.02 13.04; Ir 3.85 3.02 13.04; Ir 0.00 -5.47 -13.25; Ir -5.77 -1.25 13.69; Ir 5.77 -1.25 13.68"}, "run_times": ["relaxations with the learned potential PET-MAD, which propose the guest's sites, 3 runs (108 to 176 atoms): 130 to 365 s each on 16 vCPUs (AMD EPYC).", "r²SCAN relaxation, 4 runs (108 to 109 atoms): 135 to 554 s each on 8 vCPUs (AMD EPYC).", "r²SCAN single point, with a search for lower electronic states, in the DFT code (108 atoms): 302 s on 16 vCPUs (AMD EPYC).", "r²SCAN single point, with a search for lower electronic states, in the DFT code, 3 runs (108 to 176 atoms): 43 to 105 s each on one H200.", "PBEsol stresses of the perfect crystal, for its lattice, in the DFT code (1 atoms): 5 s on 16 vCPUs (AMD EPYC).", "PBEsol single point, with a search for lower electronic states, in the DFT code, 2 runs (108 atoms): 139 to 247 s each on 8 vCPUs (AMD EPYC).", "RPBE stresses of the perfect crystal, for its lattice, in the DFT code (1 atoms): 5 s on 16 vCPUs (AMD EPYC).", "RPBE single point, with a search for lower electronic states, in the DFT code, 2 runs (108 atoms): 145 to 292 s each on 8 vCPUs (AMD EPYC).", "r²SCAN relaxation, 6 runs (176 atoms): 16 to 41 s each on one H100.", "r²SCAN relaxation, 6 runs (176 atoms): 357 to 624 s each on 16 vCPUs (AMD EPYC, Intel Xeon).", "r²SCAN single point, with a search for lower electronic states, in the DFT code, 6 runs (176 atoms): 1,078 to 2,428 s each on 32 vCPUs (AMD EPYC 9755, Intel Xeon).", "PBEsol single point, with a search for lower electronic states, in the DFT code, 2 runs (176 atoms): 27 to 37 s each on one H100.", "PBEsol single point, with a search for lower electronic states, in the DFT code (176 atoms): 29 s on one H200.", "RPBE single point, with a search for lower electronic states, in the DFT code, 2 runs (176 atoms): 31 to 40 s each on one H100.", "RPBE single point, with a search for lower electronic states, in the DFT code (176 atoms): 31 s on one H200.", "r²SCAN relaxation (176 atoms): 18 s on one H200.", "r²SCAN single point, with a search for lower electronic states, in the DFT code, 2 runs (176 atoms): 120 to 123 s each on one H100.", "PBEsol single point, with a search for lower electronic states, in the DFT code (176 atoms): 856 s on 16 vCPUs (AMD EPYC).", "RPBE single point, with a search for lower electronic states, in the DFT code (176 atoms): 926 s on 16 vCPUs (AMD EPYC)."]}